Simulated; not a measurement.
{"material": "I-42d ZnGeAs₂(101) on P6₃/mmc MoS₂(0001)", "family": "junctions of semiconductors and insulators", "design": {"substrate": "MoS2", "film": "ZnGeAs2", "fit": 1}, "method": "One abrupt interface between two stoichiometric slabs in vacuum, at 0 K, with the film strained to the substrate. Indices are on the axes of each space group's standard setting. Each crystal was relaxed beforehand in r²SCAN+rVV10 in VASP. The learned potential PET-MAD ranked its faces and endings, and with D3 chose the arrangement, and but for magnetic metals and some other magnets set the film's thinning and inner displacements and each slab's far face, which DFT holds as they are. r²SCAN+rVV10 in our DFT code (PAW, 480 eV, dipole correction) relaxed up to 6 Å on each side of the interface, and the same atoms of each slab alone, for up to three pairs of endings. The values are those of the pair with the highest work of separation less the cost of its two cuts, which is the potential's less what the bare slabs gain in DFT. Band edges are those of the unstrained bulk crystals in HSE06, plus any spin–orbit shift from r²SCAN in VASP, lined up by the atoms' potentials in each slab's middle, and followed to the interface along any field there.", "check_against_measurements": {"summary": "The valence offsets were compared with published measurements on 103 pairs, whatever face was measured, and the conduction offsets on 40, many of them derived from measured gaps. They were 0.91 and 0.93 eV off (root mean square). Half of the valence offsets were within 0.38 eV, but 19 missed by over 1 eV, and the worst by 3.9 eV. Sorted afterwards, those with a face that is said to be made neutral by a partly filled plane, or with a warning of a field, did no better than predicting no change, and those with a gap of over 6 eV were about 1.2 eV off. The work and the dipole are unchecked. About a fifth of the library was added after this comparison: most of its magnets, ordered alloys and semimetals, every crystal of over 24 atoms, and those with Pr, Nd or a noble gas.", "properties": {"valence offset": {"bar": "missed, with a mean error in a change of 0.92 eV, against a bar of 0.35 and 1.76 for predicting no change", "least_change_taken_as_resolved": "0.95 eV"}, "conduction offset": {"bar": "missed, with a mean error in a change of 0.70 eV, against a bar of 0.35 and 1.42 for predicting no change", "least_change_taken_as_resolved": "0.95 eV"}}}, "known_limit": "Our DFT code often warns that a k-mesh, which is shifted off Γ, lacks the crystal's symmetry. For 107 bulk crystals with that warning, the HSE06 gaps were within 0.1 eV of VASP's. Its effect on the slabs is untested.", "warnings": ["ZnGeAs₂'s bare levels, and so the dipole, are those of its partly filled plane, and may be far from a real surface's.", "Nothing tests whether the two crystals would react, or whether this interface could be grown. Other faces, endings or oxygen contents can give very different values."], "substrate": {"formula": "MoS2", "space_group": "P6_3/mmc", "lattice_lengths_A": [3.175, 3.175, 12.402], "face": "(0001)", "cells_in_the_ending": 1, "outer_planes_before_relaxing": "S, Mo at 1.6 Å", "hse06_gap_eV": 1.45, "r2scan_rvv10_gap_without_spin_orbit_coupling_eV": 1.01, "spin_orbit_coupling_included": true, "bare_ionisation_energy_eV": 5.73, "bare_electron_affinity_eV": 4.29}, "film": {"formula": "ZnGeAs2", "space_group": "I-42d", "lattice_lengths_A": [5.655, 5.655, 11.166], "face": "(101)", "cells_in_the_ending": 2, "outer_planes_before_relaxing": "Zn, As at 0.6 Å, Zn at 1.3 Å, As₂ at 1.9 Å", "note": "The lattice lengths are the unstrained crystal's, and the bare levels the strained film's.", "hse06_gap_eV": 1.02, "r2scan_rvv10_gap_without_spin_orbit_coupling_eV": 0.65, "spin_orbit_coupling_included": true, "bare_ionisation_energy_eV": 4.95, "bare_electron_affinity_eV": 3.93}, "fit": "2 cells of ZnGeAs₂(101) on 8 of MoS₂(0001), with [010] along [1-100], in 69.8 Å² and 176 atoms; the film is strained by +1.5% and −2.8% in the plane and +0.9% along its normal", "values": {"valence_offset_eV": 0.72, "conduction_offset_eV": 0.29, "work_of_separation_J_per_m2": 0.22, "shortest_distance_across_A": 2.88, "interface_dipole_eV": -0.07, "alignment": "staggered (type II), with the lower conduction edge in MoS₂ and the higher valence edge in ZnGeAs₂"}, "standard_errors": {}, "definitions": {"valence_offset_eV": "The film's valence edge less the substrate's.", "conduction_offset_eV": "The film's conduction edge less the substrate's.", "work_of_separation_J_per_m2": "The energy to part the interface into two relaxed slabs, with the film still strained.", "shortest_distance_across_A": "The shortest distance between an atom of the substrate and one of the film.", "interface_dipole_eV": "How far joining raises the film's levels against the substrate's, from where a common vacuum level puts them."}, "search": ["the learned potential PET-MAD, with D3's dispersion, relaxed 32 placings, and has a work of separation of 0.25 J/m² for this one", "MoS₂ ends, before relaxing and in one cell of its face, in S, Mo at 1.6 Å", "ZnGeAs₂(101) is made neutral by a partly filled outer plane, and ends, before relaxing and in 2 cells of its face, in Zn, As at 0.6 Å, Zn at 1.3 Å, As₂ at 1.9 Å"], "other_endings": [], "bonding": "shortest distance across 2.88 Å (Zn–S, the film's atom first); contacts within 1.17 times their covalent radii and 0.7 Å of both atoms' shortest: none", "structure": {"cell_A": [[0.0, 5.499, 0.0], [-12.699, 0.0, 0.0], [0.0, 0.0, 64.0]], "symbols": "S Mo S S Mo S S Mo S S Mo S S Mo S S Mo S S Mo S S Mo S S Mo S S Mo S S Mo S S Mo S S Mo S S Mo S S Mo S S Mo S S Mo S S Mo S S Mo S S Mo S S Mo S S Mo S S Mo S S Mo S S Mo S S Mo S S Mo S S Mo S S Mo S S Mo S S Mo S S Mo S Zn As Zn As As Ge Ge As As Ge Ge As As Zn Zn As As Zn Zn As As Ge Ge As As Ge Ge As As Zn Zn As As Zn Zn As As Ge Ge As As Ge Ge As As Zn Zn As As Zn Zn As As Ge Ge As As Ge Ge As As Zn Zn As As Zn Zn As As Ge Ge As As Ge Ge As As Zn As Zn", "substrate_atoms": 96, "positions_from_the_learned_potential_A": [[-7.94, 0.92, 7.12], [-9.53, 1.83, 8.68], [-7.94, 0.92, 10.24], [-9.52, 1.83, 13.29], [-7.94, 0.92, 14.84], [-9.52, 1.83, 16.4], [-7.94, 0.92, 19.49], [-9.52, 1.83, 21.04], [-7.94, 0.92, 22.6], [-9.52, 1.83, 25.65], [-7.93, 0.91, 27.2], [-9.51, 1.82, 28.77], [-9.53, 3.67, 7.12], [-11.11, 4.58, 8.68], [-9.53, 3.67, 10.24], [-11.11, 4.58, 13.29], [-9.52, 3.67, 14.84], [-11.11, 4.58, 16.4], [-9.52, 3.67, 19.49], [-11.11, 4.58, 21.04], [-9.52, 3.67, 22.6], [-11.09, 4.58, 25.64], [-9.52, 3.66, 27.21], [-11.12, 4.57, 28.75], [-4.76, 0.92, 7.12], [-6.35, 1.83, 8.68], [-4.76, 0.92, 10.24], [-6.35, 1.83, 13.29], [-4.76, 0.92, 14.84], [-6.35, 1.83, 16.4], [-4.76, 0.92, 19.49], [-6.35, 1.83, 21.04], [-4.76, 0.92, 22.6], [-6.36, 1.83, 25.62], [-4.77, 0.91, 27.16], [-6.33, 1.83, 28.74], [-6.35, 3.67, 7.12], [-7.94, 4.58, 8.68], [-6.35, 3.67, 10.24], [-7.94, 4.58, 13.29], [-6.35, 3.67, 14.84], [-7.94, 4.58, 16.4], [-6.35, 3.67, 19.49], [-7.94, 4.58, 21.04], [-6.35, 3.67, 22.6], [-7.94, 4.58, 25.64], [-6.35, 3.66, 27.18], [-7.92, 4.57, 28.75], [-1.59, 0.92, 7.12], [-3.18, 1.83, 8.68], [-1.59, 0.92, 10.24], [-3.17, 1.83, 13.29], [-1.59, 0.92, 14.84], [-3.17, 1.83, 16.4], [-1.59, 0.92, 19.49], [-3.17, 1.83, 21.04], [-1.59, 0.92, 22.6], [-3.18, 1.82, 25.6], [-1.59, 0.9, 27.16], [-3.18, 1.84, 28.68], [-3.18, 3.67, 7.12], [-4.76, 4.58, 8.68], [-3.18, 3.67, 10.24], [-4.76, 4.58, 13.29], [-3.17, 3.67, 14.84], [-4.76, 4.58, 16.4], [-3.17, 3.67, 19.49], [-4.76, 4.58, 21.04], [-3.17, 3.67, 22.6], [-4.78, 4.58, 25.6], [-3.18, 3.67, 27.14], [-4.75, 4.58, 28.72], [-11.11, 0.92, 7.12], [-0.0, 1.83, 8.68], [-11.11, 0.92, 10.24], [-0.0, 1.83, 13.29], [-11.11, 0.92, 14.84], [-0.0, 1.83, 16.4], [-11.11, 0.92, 19.49], [-0.0, 1.83, 21.04], [-11.11, 0.92, 22.6], [-12.68, 1.82, 25.62], [-11.1, 0.91, 27.21], [-0.02, 1.83, 28.74], [-0.0, 3.67, 7.12], [-1.59, 4.58, 8.68], [-0.0, 3.67, 10.24], [-1.59, 4.58, 13.29], [-0.0, 3.67, 14.84], [-1.59, 4.58, 16.4], [-0.0, 3.67, 19.49], [-1.59, 4.58, 21.04], [-0.0, 3.67, 22.6], [-1.57, 4.57, 25.59], [-12.69, 3.65, 27.17], [-1.58, 4.56, 28.69], [-10.4, 4.72, 56.36], [-8.92, 3.03, 56.88], [-7.27, 4.35, 55.65], [-11.78, 0.84, 55.41], [-5.11, 3.22, 55.5], [-9.73, 2.05, 54.79], [-3.45, 4.48, 54.29], [-1.39, 3.34, 54.4], [-7.83, 0.63, 54.11], [-12.3, 4.82, 53.54], [-5.93, 2.01, 53.53], [-10.38, 3.42, 52.86], [-3.98, 0.74, 52.79], [-8.46, 4.77, 52.21], [-2.02, 2.13, 52.3], [-0.18, 0.68, 51.6], [-6.53, 3.42, 51.6], [-10.97, 2.05, 50.96], [-4.62, 4.8, 50.96], [-9.07, 0.67, 50.32], [-2.72, 3.41, 50.32], [-7.16, 2.04, 49.7], [-0.81, 4.79, 49.7], [-11.61, 3.41, 49.05], [-5.26, 0.66, 49.05], [-9.69, 4.79, 48.42], [-3.34, 2.04, 48.42], [-7.78, 3.42, 47.79], [-1.43, 0.67, 47.79], [-5.87, 4.79, 47.14], [-12.22, 2.04, 47.14], [-10.29, 0.68, 46.51], [-3.94, 3.43, 46.51], [-8.38, 2.05, 45.88], [-2.03, 4.8, 45.88], [-6.48, 0.67, 45.23], [-0.13, 3.41, 45.23], [-4.57, 2.04, 44.61], [-10.92, 4.79, 44.61], [-9.01, 3.41, 43.96], [-2.66, 0.66, 43.96], [-7.1, 4.79, 43.33], [-0.75, 2.04, 43.33], [-5.18, 3.42, 42.7], [-11.53, 0.67, 42.7], [-3.27, 4.79, 42.05], [-9.62, 2.04, 42.05], [-7.7, 0.68, 41.42], [-1.35, 3.43, 41.42], [-5.79, 2.05, 40.79], [-12.14, 4.8, 40.79], [-3.88, 0.67, 40.14], [-10.23, 3.41, 40.14], [-1.98, 2.04, 39.52], [-8.32, 4.79, 39.52], [-6.42, 3.41, 38.87], [-0.07, 0.66, 38.87], [-4.51, 4.79, 38.24], [-10.86, 2.04, 38.24], [-2.59, 3.42, 37.61], [-8.94, 0.67, 37.61], [-0.67, 4.78, 36.96], [-7.03, 2.03, 37.0], [-5.13, 0.66, 36.34], [-11.46, 3.42, 36.32], [-3.2, 2.0, 35.74], [-9.63, 4.87, 35.62], [-1.26, 0.67, 35.1], [-7.67, 3.46, 35.14], [-12.06, 2.05, 34.38], [-5.74, 4.78, 34.39], [-3.83, 3.39, 33.87], [-10.27, 0.58, 33.52], [-1.89, 4.77, 33.21], [-8.21, 1.73, 33.6], [-12.54, 3.6, 32.53], [-6.57, 0.47, 32.4], [-4.44, 1.65, 32.34], [-2.75, 0.35, 31.25], [-1.06, 1.96, 31.36]], "relaxed_positions_A": [[-7.94, 0.92, 7.12], [-9.53, 1.83, 8.68], [-7.94, 0.92, 10.24], [-9.52, 1.83, 13.29], [-7.94, 0.92, 14.84], [-9.52, 1.83, 16.4], [-7.94, 0.92, 19.49], [-9.52, 1.83, 21.04], [-7.94, 0.92, 22.6], [-9.52, 1.82, 25.66], [-7.93, 0.9, 27.22], [-9.52, 1.82, 28.78], [-9.53, 3.67, 7.12], [-11.11, 4.58, 8.68], [-9.53, 3.67, 10.24], [-11.11, 4.58, 13.29], [-9.52, 3.67, 14.84], [-11.11, 4.58, 16.4], [-9.52, 3.67, 19.49], [-11.11, 4.58, 21.04], [-9.52, 3.67, 22.6], [-11.09, 4.58, 25.65], [-9.52, 3.65, 27.22], [-11.12, 4.56, 28.77], [-4.76, 0.92, 7.12], [-6.35, 1.83, 8.68], [-4.76, 0.92, 10.24], [-6.35, 1.83, 13.29], [-4.76, 0.92, 14.84], [-6.35, 1.83, 16.4], [-4.76, 0.92, 19.49], [-6.35, 1.83, 21.04], [-4.76, 0.92, 22.6], [-6.36, 1.82, 25.64], [-4.77, 0.91, 27.18], [-6.33, 1.83, 28.76], [-6.35, 3.67, 7.12], [-7.94, 4.58, 8.68], [-6.35, 3.67, 10.24], [-7.94, 4.58, 13.29], [-6.35, 3.67, 14.84], [-7.94, 4.58, 16.4], [-6.35, 3.67, 19.49], [-7.94, 4.58, 21.04], [-6.35, 3.67, 22.6], [-7.94, 4.58, 25.66], [-6.35, 3.66, 27.19], [-7.92, 4.57, 28.77], [-1.59, 0.92, 7.12], [-3.18, 1.83, 8.68], [-1.59, 0.92, 10.24], [-3.17, 1.83, 13.29], [-1.59, 0.92, 14.84], [-3.17, 1.83, 16.4], [-1.59, 0.92, 19.49], [-3.17, 1.83, 21.04], [-1.59, 0.92, 22.6], [-3.18, 1.82, 25.61], [-1.59, 0.9, 27.18], [-3.18, 1.85, 28.7], [-3.18, 3.67, 7.12], [-4.76, 4.58, 8.68], [-3.18, 3.67, 10.24], [-4.76, 4.58, 13.29], [-3.17, 3.67, 14.84], [-4.76, 4.58, 16.4], [-3.17, 3.67, 19.49], [-4.76, 4.58, 21.04], [-3.17, 3.67, 22.6], [-4.77, 4.58, 25.62], [-3.17, 3.67, 27.16], [-4.75, 4.58, 28.74], [-11.11, 0.92, 7.12], [-0.0, 1.83, 8.68], [-11.11, 0.92, 10.24], [0.0, 1.83, 13.29], [-11.11, 0.92, 14.84], [0.0, 1.83, 16.4], [-11.11, 0.92, 19.49], [0.0, 1.83, 21.04], [-11.11, 0.92, 22.6], [-12.68, 1.82, 25.64], [-11.1, 0.9, 27.21], [-0.02, 1.83, 28.75], [-0.0, 3.67, 7.12], [-1.59, 4.58, 8.68], [-0.0, 3.67, 10.24], [-1.59, 4.58, 13.29], [0.0, 3.67, 14.84], [-1.59, 4.58, 16.4], [0.0, 3.67, 19.49], [-1.59, 4.58, 21.04], [0.0, 3.67, 22.6], [-1.57, 4.58, 25.61], [-12.69, 3.66, 27.18], [-1.58, 4.57, 28.71], [-10.4, 4.73, 56.38], [-8.92, 3.04, 56.9], [-7.28, 4.35, 55.68], [-11.79, 0.85, 55.43], [-5.11, 3.23, 55.52], [-9.74, 2.06, 54.81], [-3.46, 4.48, 54.31], [-1.39, 3.35, 54.42], [-7.84, 0.64, 54.13], [-12.3, 4.82, 53.56], [-5.93, 2.02, 53.55], [-10.38, 3.43, 52.88], [-3.98, 0.75, 52.82], [-8.47, 4.77, 52.23], [-2.02, 2.14, 52.32], [-0.19, 0.69, 51.62], [-6.53, 3.43, 51.63], [-10.98, 2.05, 50.99], [-4.63, 4.8, 50.99], [-9.07, 0.67, 50.34], [-2.73, 3.42, 50.34], [-7.17, 2.05, 49.72], [-0.82, 4.8, 49.72], [-11.61, 3.42, 49.08], [-5.26, 0.67, 49.08], [-9.7, 4.79, 48.44], [-3.35, 2.04, 48.44], [-7.78, 3.43, 47.81], [-1.43, 0.68, 47.81], [-5.87, 4.8, 47.16], [-12.22, 2.05, 47.16], [-10.3, 0.69, 46.53], [-3.95, 3.44, 46.53], [-8.38, 2.05, 45.9], [-2.03, 4.8, 45.9], [-6.48, 0.67, 45.25], [-0.13, 3.42, 45.25], [-4.57, 2.05, 44.63], [-10.92, 4.8, 44.63], [-9.02, 3.42, 43.99], [-2.67, 0.67, 43.99], [-7.11, 4.79, 43.35], [-0.76, 2.04, 43.35], [-5.19, 3.43, 42.72], [-11.54, 0.68, 42.72], [-3.28, 4.8, 42.07], [-9.63, 2.05, 42.07], [-7.7, 0.69, 41.44], [-1.36, 3.44, 41.44], [-5.79, 2.05, 40.81], [-12.14, 4.8, 40.81], [-3.89, 0.67, 40.16], [-10.24, 3.42, 40.16], [-1.98, 2.05, 39.54], [-8.33, 4.8, 39.54], [-6.43, 3.42, 38.9], [-0.08, 0.67, 38.9], [-4.51, 4.79, 38.26], [-10.86, 2.04, 38.26], [-2.6, 3.43, 37.63], [-8.95, 0.68, 37.63], [-0.67, 4.79, 36.99], [-7.03, 2.03, 37.03], [-5.14, 0.67, 36.36], [-11.46, 3.43, 36.33], [-3.2, 2.01, 35.77], [-9.62, 4.88, 35.64], [-1.28, 0.68, 35.12], [-7.67, 3.47, 35.15], [-12.06, 2.04, 34.41], [-5.73, 4.77, 34.44], [-3.83, 3.39, 33.89], [-10.27, 0.59, 33.52], [-1.9, 4.76, 33.25], [-8.2, 1.72, 33.65], [-12.54, 3.6, 32.56], [-6.56, 0.45, 32.44], [-4.45, 1.65, 32.37], [-2.76, 0.33, 31.27], [-1.1, 1.96, 31.42]], "largest_force_eV_per_A": 0.045}, "run_times": ["structure search with the learned potential PET-MAD and D3 (176 atoms): 209 s on 16 vCPUs (Intel Xeon).", "r²SCAN+rVV10 potentials and edges of a bulk crystal in our DFT code, 2 runs (6 to 8 atoms): 5 to 7 s each on 16 vCPUs (Intel Xeon).", "HSE06 band edges of a bulk crystal in our DFT code, 2 runs (6 to 8 atoms): 6 to 28 s each on 16 vCPUs (AMD EPYC, Intel Xeon).", "r²SCAN+rVV10 relaxation of a slab in our DFT code, 3 runs (80 to 176 atoms): 140 to 472 s each on 16 vCPUs (AMD EPYC, Intel Xeon).", "r²SCAN+rVV10 single point of a slab in our DFT code, 3 runs (80 to 176 atoms): 56 to 246 s each on 16 vCPUs (AMD EPYC)."]}